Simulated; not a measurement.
{"reaction": "Pt(CH3)2 + PH3 → PtH(CH3)2(PH2)", "what": "Oxidative addition in the gas: the metal inserts into the P–H bond of PH3.", "about": "One reaction of two uncharged molecules in the gas. The first is a precursor for atomic layer or chemical vapour deposition, a fragment of one or the product of its earlier exchanges, and the other a co-reactant, etchant, by-product or radical that it may meet. Such reactions run where doses overlap, and are only analogues of those on a surface. The reaction was listed by rule, so the same pair may react faster in another way, and its molecules may never have been made. Each is taken as a monomer, though some, such as BH3 and many of Al's, dimerise. Formulas show which atoms are joined, and no multiple bonds.", "method": {"program": "PySCF 2.15.1, in Gaussian basis sets with density fitting. Elements beyond Kr have scalar-relativistic core potentials, and lighter ones no relativity.", "search": "The learned potential OrbMol-v2 searched each molecule's shapes, conformers and spins. It sought the path from random guesses with the bonds half made, and by drawing the free molecules together, and followed each saddle down on both sides. Isomers of one complex are taken to interconvert freely.", "structures": "The lowest few forms of each molecule and the lowest path's saddles were relaxed in ωB97X-D3(BJ), in def2-TZVP with def2-SVP on C and H. So were that path's intermediates, and the reactants' complex and the deepest one where the potential binds them by over 34 kJ/mol, in one whole spin. That functional also gave the harmonic vibrations (by finite differences), the dipoles, the Mayer bond orders and the Hirshfeld charges, whose free atoms are spherical, spin-restricted Hartree–Fock ones.", "energies": "Single points on those structures in def2-TZVPD, with no counterpoise correction. ωB97M-V is the main method, and each molecule has the spin that is lowest in it. Open shells are unrestricted, and so is a singlet saddle, pair's complex or molecule with a partly filled d shell, where ωB97X-D3(BJ) finds that lower. Those states were tested for stability only in that functional, from which the others start. The d⁰ molecules of Cr, Ru and Os were tested too, unless a doubt says otherwise, but are taken as open shells only where all four functionals prefer that by 8 kJ/mol or more, since exact exchange favours it. Other singlet molecules are restricted and untested. r²SCAN has no exact exchange, and usually puts barriers too low. Spin–orbit coupling is left out, but for the levels of free O, OH and halogen atoms, which are from separate first-order PBE0 runs in our DFT code.", "CCSD(T)": "On restricted Hartree–Fock orbitals with a frozen core, in def2-TZVPP, plus MP2's change on going to def2-QZVPP. It isn't extrapolated to a complete basis. Transition metals' outer s and p shells, and the d shells of Ga to Br and In to I, are correlated in these valence bases with no counterpoise correction, which overbinds their saddles and complexes (by up to 26 kJ/mol, or 39%, in a few tests in MP2).", "thermal_terms": "Ideal gases at 1 bar, of rigid rotors with unscaled harmonic vibrations, each in one conformer. The entropy of modes under about 100 cm⁻¹ is damped by Grimme's formula. All the methods share these terms.", "rates": "Transition-state theory from the free reactants over each saddle, with Eckart's tunnelling. That is in series with their meeting, as hard spheres 5 Å across, and with the products' parting, by detailed balance with such a meeting (or for a single product, with its falling apart at kT/h). They're forward rates, in the limit of high pressure, with any complex in a steady state. An error of 10 kJ/mol changes one eightfold at 300 °C. The shared entropies' error can be tenfold too, and isn't in the spread."}, "known_errors": ["Against measurements on small molecules, ωB97M-V missed three of our five marks. Its reaction enthalpies are off by 7 kJ/mol on average (8%) in 27 cases with no transition metal, which passed, and by 20 (24%) in 14 with one, which missed. Its 16 rates of abstraction are off threefold on average, which passed. Its 12 other rates are off twentyfold, and their changes between like cases by 106%, which missed. The worst are its only two of transition metals: Ti(NMe2)4 with NH3 is ten million times too slow, for no known reason, and Fe(CO)4 with H2, which changes spin, 20,000 times too fast. Its 20 activation energies are off by 7 kJ/mol (42%), which missed. In that order CCSD(T), which lacks that Ti case, is off by 6%, 16%, elevenfold, eightfold and 21%. Four more cases have no calculated rate. Nearly all the rates are of silanes and germanes, and none is of Mo, W, Ru, Rh or Ir, nor of an exchange between centres, a silylation, an addition to an oxo or a transfer of O.", "In 47 random cases with a rate, most of them small, a separate search from other random starts gave one over ten times higher in 1 (2%), by 300,000 times, and over ten times lower in 2.", "DFT refines only the potential's lowest saddle for a stage, unless that fails. "], "caution": "Some of these results are doubtful; see the notes after them.", "molecules": {"Pt(CH3)2": {"spin": "singlet", "charges_e": ["Pt +0.17"], "dipole_D": 0.38, "symmetry_number": 2}, "PH3": {"spin": "singlet", "reacting_bonds": ["P–H 1.42 Å, order 0.98"], "charges_e": ["P +0.02"], "dipole_D": 0.72, "symmetry_number": 3}, "PtH(CH3)2(PH2)": {"spin": "triplet", "reacting_bonds": ["Pt–P 2.28 Å, order 0.99", "Pt–H 1.59 Å, order 0.89"], "charges_e": ["Pt +0.28"], "dipole_D": 1.57, "symmetry_number": 1}}, "the_parted_bond_in_the_product": "P–H 2.83 Å, order 0.00", "reaction_enthalpy_at_298_K_kJ_mol": {"ωB97M-V": 71.8, "PW6B95-D3(BJ)": 69.0, "PBE0-D3(BJ)": 47.2, "r²SCAN-D4": 25.4, "CCSD(T)": 71.2, "range": "46.4 kJ/mol, 82% of their mean size", "signs": "agree"}, "of_which_zero_point_kJ_mol": 0.7, "reaction_entropy_at_298_K_J_mol_K": -125.9, "ωB97M-V_reaction_free_energy_at_1_bar_kJ_mol": {"100 °C": 119.0, "200 °C": 131.5, "300 °C": 143.7, "400 °C": 155.6}, "paths": [{"whole_spin": "singlet", "tries": 192, "path": "The lowest found, which DFT didn't confirm whole, so it has no rate. A lower one may exist.", "stages": [{"no_barrier": "On the potential the free reactants can fall together into an intermediate with both the old and the new bonds with no barrier. ωB97X-D3(BJ) single points at 19 places on that approach, from +2 to -81 kJ/mol over those molecules in their lowest spins, show none over 4 kJ/mol, though one between two of them wouldn't show, and that functional and basis tend to bind more than ωB97M-V does."}, {"no_saddle_in_DFT": "The potential has one between an intermediate with both the old and the new bonds and the product. DFT converged one from it, but its descents didn't reach those minima.", "electronic_energy_of_the_potentials_saddle_over_the_free_reactants_kJ_mol": {"ωB97M-V": -8.5, "PW6B95-D3(BJ)": -5.3, "PBE0-D3(BJ)": -21.1, "r²SCAN-D4": -30.6, "range": "25.3 kJ/mol, 155% of their mean size", "signs": "agree"}}], "lowest_complexes_found": [{"what": "the reactants' complex", "enthalpy_over_the_free_reactants_at_298_K_kJ_mol": {"ωB97M-V": -117.0, "PW6B95-D3(BJ)": -112.9, "PBE0-D3(BJ)": -125.7, "r²SCAN-D4": -125.0, "range": "12.8 kJ/mol, 11% of their mean size", "signs": "agree"}, "entropy_at_298_K_J_mol_K": -143.1, "parting": ["P–H 1.41 Å, order 0.95"], "forming": ["Pt–P 2.28 Å, order 0.86", "Pt–H 3.18 Å, order 0.00"], "charge_on_the_first_reactants_atoms_e": -0.13}, {"what": "an intermediate with both the old and the new bonds", "enthalpy_over_the_free_reactants_at_298_K_kJ_mol": {"ωB97M-V": -71.4, "PW6B95-D3(BJ)": -73.0, "PBE0-D3(BJ)": -84.1, "r²SCAN-D4": -89.6, "range": "18.2 kJ/mol, 23% of their mean size", "signs": "agree"}, "entropy_at_298_K_J_mol_K": -147.0, "parting": ["P–H 1.51 Å, order 0.72"], "forming": ["Pt–P 2.27 Å, order 0.84", "Pt–H 1.91 Å, order 0.22"], "charge_on_the_first_reactants_atoms_e": -0.07}]}, {"whole_spin": "triplet", "tries": 192, "path": "The lowest found. A lower one may exist.", "stages": [{"saddle_between": "the reactants' complex and the product, by descents in DFT", "imaginary_mode_cm-1": "156i", "enthalpy_over_the_free_reactants_at_298_K_kJ_mol": {"ωB97M-V": 106.6, "PBE0-D3(BJ)": 94.7, "r²SCAN-D4": 88.8, "CCSD(T)": 124.8, "range": "36.0 kJ/mol, 35% of their mean size", "signs": "agree"}, "of_which_zero_point_kJ_mol": -3.0, "entropy_at_298_K_J_mol_K": -118.2, "parting": ["P–H 1.50 Å, order 0.77"], "forming": ["Pt–P 2.43 Å, order 0.55", "Pt–H 1.89 Å, order 0.21"], "charge_on_the_first_reactants_atoms_e": -0.04, "spin_on_them": 1.77, "structure_Å": "Pt 0.00 0.00 0.00; C 0.57 1.62 1.19; H 0.15 2.55 0.76; H 0.14 1.47 2.19; H 1.66 1.71 1.26; C -0.27 -2.02 0.41; H 0.68 -2.53 0.62; H -0.94 -2.11 1.27; H -0.75 -2.48 -0.48; P 1.11 0.78 -2.01; H 1.42 -0.02 -3.14; H 2.41 1.33 -1.84; H 1.48 -0.37 -1.12"}]}], "rates": {"whole_spin": "triplet", "caution": "The singlet path has no rate, and may lie lower, so the real rate may be far higher than the one given.", "°C": [100, 200, 300, 400], "log10_rate_constant_cm3_per_molecule_and_s": {"ωB97M-V": [-27.6, -24.3, -22.1, -20.5], "PBE0-D3(BJ)": [-25.9, -22.9, -21.0, -19.6], "r²SCAN-D4": [-25.1, -22.3, -20.4, -19.1], "CCSD(T)": [-30.1, -26.3, -23.7, -21.9], "range": [5.0, 4.0, 3.3, 2.8]}, "ωB97M-V_log10_chance_per_collision": [-18.2, -14.9, -12.8, -11.2], "ωB97M-V_limited_at_300_°C_by": "a saddle", "ωB97M-V_tunnelling_factor_at_the_highest_saddle": [1.0, 1.0, 1.0, 1.0]}, "doubts": ["A single product has to lose its energy in collisions, so at a reactor's low pressure the rate can be far lower, or the product may fall apart in another way.", "The singlet path has no rate, and may lie lower, so the real rate may be far higher than the one given.", "An open 5d shell has strong spin–orbit coupling, which is left out, and can move these energies by tens of kJ/mol.", "Some of these results are doubtful; see the notes after them."], "notes_on_the_results": {"caution": ["No singlet minimum was found for PtH(CH3)2(PH2). In ωB97X-D3(BJ) every such start rearranged, the best to a form at least 200 kJ/mol lower, in which a new H–P bond has formed and a ligand has left the Pt. So the values below are for a high-lying triplet, and not for what the pair would really form."], "doubts": ["In ωB97X-D3(BJ) PtH(CH3)2(PH2) has a singlet form at least 200 kJ/mol lower, in which a new H–P bond has formed and a ligand has left the Pt, so it may not last.", "The triplet saddle didn't converge in PW6B95-D3(BJ).", "DFT didn't confirm the potential's lowest saddle for a stage of the triplet path, so the one given is from its next, which was up to 39 kJ/mol higher.", "The rate is the triplet path's, which the reactants in their lowest spins can reach only by a change of spin. That crossing wasn't calculated, and can make it far slower.", "At 100 °C and 1 bar a complex's free energy in ωB97M-V is 63 kJ/mol under both the free reactants' and the products'. So once collisions have cooled it the pair can be held there, and the products may come far more slowly than this rate, which counts only free reactants."]}, "run_times": ["search over shapes, conformers and spins, with the learned potential OrbMol-v2, 3 runs (4 to 13 atoms): 14 to 57 s each on 4 vCPUs (AMD EPYC, Intel Xeon).", "ωB97X-D3(BJ) relaxations and vibrations, and single points in four functionals, in PySCF, 2 runs (9 to 13 atoms): 113 to 1,226 s each on 8 vCPUs (AMD EPYC).", "ωB97X-D3(BJ) relaxations and vibrations, and single points in four functionals, in PySCF (4 atoms): 21 s on 4 vCPUs (AMD EPYC).", "search for a reaction's path, with the learned potential OrbMol-v2, 4 runs (13 atoms): 280 to 582 s each on 16 vCPUs (AMD EPYC).", "ωB97X-D3(BJ) single points along a path, in PySCF (13 atoms): 177 s on 8 vCPUs (AMD EPYC).", "ωB97X-D3(BJ) saddle search and vibrations, and single points in four functionals, in PySCF, 3 runs (13 atoms): 1,775 to 3,493 s each on 8 vCPUs (AMD EPYC, Intel Xeon).", "ωB97X-D3(BJ) relaxation of a complex, its vibrations, and single points in four functionals, in PySCF, 2 runs (13 atoms): 367 to 667 s each on 8 vCPUs (AMD EPYC, Intel Xeon).", "CCSD(T) in a triple-zeta basis, and MP2 in that and a quadruple-zeta one, in PySCF, 2 runs (13 atoms): 3,266 to 5,104 s each on 16 vCPUs (AMD EPYC).", "CCSD(T) in a triple-zeta basis, and MP2 in that and a quadruple-zeta one, in PySCF (9 atoms): 255 s on 8 vCPUs (Intel Xeon).", "CCSD(T) in a triple-zeta basis, and MP2 in that and a quadruple-zeta one, in PySCF (4 atoms): 7 s on 4 vCPUs (AMD EPYC)."]}